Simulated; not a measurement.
{"subject": "Segregation of Sn to the Σ7 (321)[-111] symmetric tilt boundary of Ir (fcc)", "series": ["Guests at the Σ7 (321)[-111] symmetric tilt boundary of Ir (fcc), in which the guest changes", "Sn at the grain boundaries of Ir (fcc), in which the boundary changes", "Sn at the Σ7 (321)[-111] symmetric tilt boundary of fcc metals, in which the host changes"], "method": "Plane-wave PAW r²SCAN, at a cutoff of 570 eV, with no spin–orbit coupling, zero-point energy or entropy. The periodic cell has 144 sites and one guest for every 0.83 nm² of the boundary, 8.6 Å from its images. Its size is fixed, and its second boundary, whose atoms are held, is 12.6 Å away. The learned potential PET-MAD proposed forms at the boundary from 22 starts. r²SCAN relaxed 7 of those forms, mostly the likeliest to be lowest. The perfect crystal, in a cell of 108 sites, was searched likewise. The starts had the guest both on sites and in holes, and an atom that it replaces goes to the perfect crystal. A guest beside a vacancy wasn't tried, and a large one may lie lower there. Relaxations ran to 0.015 eV/Å, looser than the program's default, on 5 k-points with a Gaussian smearing of 0.25 eV. Each energy is a single point on 29 k-points, at a smearing of 0.15 eV, with a search for lower electronic states, extrapolated to no smearing. In those the program solves a few k-points and interpolates to the rest, which isn't its default, and the search's trials take a coarser mesh. The other cells' meshes are about as dense. The other methods are such single points on r²SCAN's lowest structures, scaled to their own volume of Ir: PBEsol (330 eV, lengths × 0.9959) and RPBE (330 eV, lengths × 1.011). Neighbours are an element's atoms up to 1.25 times as far as its nearest. A segregation energy is a form's energy less that of the guest's lowest form in the perfect crystal, so a negative one means that the boundary binds it. Whether the guest would dissolve or precipitate isn't tested.", "known_errors": "In our tests on 14 cases in metals, twice the area moved the lowest segregation energy by 0.04 eV on average (6% of the mean size, and at most 0.20 eV), and the change in the work of separation by 0.05 eV on average (5% of the mean size, and at most 0.39 eV). Harder searches on other potentials found a form over 0.05 eV lower, in the bulk or at the boundary, in none of 40 random cases, and on the faces in 1 of 40.", "lab_check": "This sort missed its lab check, of segregation energies in metals. Differences between guests' enthalpies in one metal were off by 0.43 eV, or 139% of their measured size. The median of three of our higher-energy boundaries stood for a polycrystal. Ours is the lowest site's energy at 0 K, while a measurement is made hot, and averages over many sites.", "clean_boundary": {"method": "r²SCAN", "crystal": "fcc", "sigma": 7, "disorientation_deg": 38.21, "energy_J_m2": 1.521, "excess_volume_A": 0.28, "work_of_separation_J_m2": 4.77, "roomiest_hole_radius_A": 2.17, "roomiest_hole_radius_in_the_bulk_A": 1.92, "repeat_in_coincidence_cells": 1, "found_by": "A search of 1,725 trials on interatomic potentials, ranked by the learned PET-MAD, varied the grains' slide, the boundary's number of atoms and its repeat, at the crystal's composition. r²SCAN relaxed the lowest candidates, and this is the lowest of those that ended soundly, or the simplest that ties with it."}, "in_the_perfect_crystal": [{"form": "in place of Ir", "r²SCAN": {"site_without_the_guest": {"neighbours": "12 Ir at a mean 2.72 Å", "Voronoi_volume_A3": 14.2}, "guest_to_neighbours_A": {"Ir": [2.76, 2.76, 2.76, 2.76, 2.76, 2.76, 2.76, 2.76, 2.76, 2.76, 2.76, 2.76]}, "guest_Voronoi_volume_A3": 14.9, "largest_move_of_the_host_A": 0.04, "guest_Bader_charge_e": 1.2}}], "at_the_boundary": [{"form": "in place of Ir, 0.9 Å from the plane (the roomiest site)", "such_places_per_nm2": 7.23, "r²SCAN": {"site_without_the_guest": {"neighbours": "10 Ir at a mean 2.72 Å", "Voronoi_volume_A3": 15.6}, "guest_to_neighbours_A": {"Ir": [2.57, 2.59, 2.66, 2.71, 2.76, 2.77, 2.89, 2.99, 3.08, 3.13, 3.14]}, "guest_Voronoi_volume_A3": 16.8, "largest_move_of_the_host_A": 0.17, "guest_Bader_charge_e": 1.14, "segregation_energy_eV": -0.79}}, {"form": "in place of Ir, 2.0 Å from the plane", "such_places_per_nm2": 7.23, "r²SCAN": {"site_without_the_guest": {"neighbours": "12 Ir at a mean 2.78 Å", "Voronoi_volume_A3": 15.1}, "guest_to_neighbours_A": {"Ir": [2.69, 2.69, 2.7, 2.76, 2.78, 2.8, 2.81, 2.83, 2.85, 2.86, 2.97, 3.19]}, "guest_Voronoi_volume_A3": 16.1, "largest_move_of_the_host_A": 0.09, "guest_Bader_charge_e": 1.16, "segregation_energy_eV": -0.5}}, {"form": "in place of Ir, 1.4 Å from the plane", "such_places_per_nm2": 7.23, "r²SCAN": {"site_without_the_guest": {"neighbours": "11 Ir at a mean 2.73 Å", "Voronoi_volume_A3": 15.2}, "guest_to_neighbours_A": {"Ir": [2.59, 2.67, 2.72, 2.73, 2.76, 2.82, 2.85, 2.87, 2.92, 2.92, 3.05]}, "guest_Voronoi_volume_A3": 16.4, "largest_move_of_the_host_A": 0.23, "guest_Bader_charge_e": 1.08, "segregation_energy_eV": -0.48}}, {"form": "in place of Ir, 0.5 Å from the plane", "such_places_per_nm2": 7.23, "r²SCAN": {"site_without_the_guest": {"neighbours": "9 Ir at a mean 2.62 Å", "Voronoi_volume_A3": 14.7}, "guest_to_neighbours_A": {"Ir": [2.6, 2.62, 2.66, 2.68, 2.69, 2.72, 2.74, 2.76, 2.84]}, "guest_Voronoi_volume_A3": 16.0, "largest_move_of_the_host_A": 0.17, "guest_Bader_charge_e": 1.04, "segregation_energy_eV": -0.42}}, {"form": "in place of Ir, 2.5 Å from the plane", "such_places_per_nm2": 7.23, "r²SCAN": {"site_without_the_guest": {"neighbours": "11 Ir at a mean 2.70 Å", "Voronoi_volume_A3": 14.7}, "guest_to_neighbours_A": {"Ir": [2.66, 2.68, 2.68, 2.72, 2.76, 2.78, 2.78, 2.8, 2.82, 2.82, 2.88]}, "guest_Voronoi_volume_A3": 15.7, "largest_move_of_the_host_A": 0.1, "guest_Bader_charge_e": 1.15, "segregation_energy_eV": -0.22}}, {"form": "in place of Ir, 3.5 Å from the plane", "such_places_per_nm2": 7.23, "r²SCAN": {"site_without_the_guest": {"neighbours": "12 Ir at a mean 2.73 Å", "Voronoi_volume_A3": 14.4}, "guest_to_neighbours_A": {"Ir": [2.74, 2.75, 2.75, 2.76, 2.76, 2.77, 2.78, 2.79, 2.81, 2.81, 2.82, 2.85]}, "guest_Voronoi_volume_A3": 15.2, "largest_move_of_the_host_A": 0.09, "guest_Bader_charge_e": 1.16, "segregation_energy_eV": -0.17}}, {"form": "in place of Ir, 3.0 Å from the plane (the tightest site)", "such_places_per_nm2": 7.23, "r²SCAN": {"site_without_the_guest": {"neighbours": "12 Ir at a mean 2.70 Å", "Voronoi_volume_A3": 14.0}, "guest_to_neighbours_A": {"Ir": [2.68, 2.7, 2.72, 2.74, 2.75, 2.75, 2.75, 2.76, 2.77, 2.78, 2.8, 2.85]}, "guest_Voronoi_volume_A3": 14.8, "largest_move_of_the_host_A": 0.1, "guest_Bader_charge_e": 1.2, "segregation_energy_eV": 0.23}}], "lowest_form": {"segregation_energy_eV": {"r²SCAN": -0.79, "PBEsol": -0.87, "RPBE": -0.8}, "agreement": "The methods agree on the sign. In r²SCAN, PBEsol and RPBE the boundary binds the guest. They span 0.08 eV, or 9% of the largest."}, "cohesion": {"method": "The cell is parted at the weakest cut that was found for the clean boundary (others may be as weak) by 13 Å of vacuum, with a dipole correction, and relaxed. The change in the work of separation is the guest's energy on the faces less that in its lowest form at the boundary (Rice and Wang's measure), so a positive one strengthens it and a negative one embrittles it. This is ideal brittle parting, with no plasticity, and it matters only as far as the guest gathers there. r²SCAN relaxed 3 of the potential's forms on the faces. Some places that would also draw an added Ir atom out of the perfect crystal aren't counted for an added guest.", "lab_check": "This sort passed its lab check, of the sign of a guest's effect on cohesion in metals. Most of those measurements are loose, and the size of the change is unchecked.", "with_the_guest_in_its_lowest_form_on_or_just_under_either_face": {"form": "in place of Ir, 0.3 Å beyond the outermost plane of a face", "r²SCAN": {"site_without_the_guest": {"neighbours": "6 Ir at a mean 2.62 Å"}, "guest_off_that_site_A": 0.34, "guest_to_neighbours_A": {"Ir": [2.8, 2.83, 2.83, 2.84, 2.84, 2.86]}, "largest_move_of_the_host_A": 0.07, "guest_Bader_charge_e": 0.68, "change_in_work_function_eV": -0.11, "segregation_energy_eV": -3.24}, "change_in_work_of_separation_eV_per_guest": {"r²SCAN": -2.45, "PBEsol": -2.54, "RPBE": -2.28}, "at_this_coverage": {"r²SCAN": {"J_m2": -0.47, "percent_of_the_clean_work": -9.9}}, "agreement": "The methods agree on the sign. In r²SCAN, PBEsol and RPBE it lowers the work of separation of the boundary. They span 0.26 eV, or 10% of the largest."}, "with_the_guest_left_where_that_cut_finds_it": {"form": "in place of Ir, in the outermost plane of a face", "r²SCAN": {"site_without_the_guest": {"neighbours": "8 Ir at a mean 2.67 Å"}, "guest_off_that_site_A": 0.48, "guest_to_neighbours_A": {"Ir": [2.71, 2.74, 2.84, 2.87, 2.94, 2.96, 3.04, 3.04]}, "largest_move_of_the_host_A": 0.14, "guest_Bader_charge_e": 0.79, "change_in_work_function_eV": -0.18, "segregation_energy_eV": -2.47}, "change_in_work_of_separation_eV_per_guest": {"r²SCAN": -1.68, "PBEsol": -1.72, "RPBE": -1.56}, "at_this_coverage": {"r²SCAN": {"J_m2": -0.32, "percent_of_the_clean_work": -6.8}}, "agreement": "The methods agree on the sign. In r²SCAN, PBEsol and RPBE it lowers the work of this parting, which isn't the easiest. They span 0.16 eV, or 9% of the largest."}}, "structure": {"about": "The lowest form at the boundary, relaxed in r²SCAN, in Å, from the guest outwards. The boundary is normal to z.", "cell": [[8.88, -4.153, 0.0], [2.22, 8.306, 0.0], [0.0, 0.0, 25.233]], "atoms": "Sn 0.00 0.00 0.00; Ir 1.44 1.72 1.25; Ir 0.32 -2.56 0.21; Ir -1.98 1.76 0.18; Ir -2.02 -0.05 -1.80; Ir -0.88 -1.32 2.26; Ir 0.25 -1.57 -2.27; Ir 2.52 -1.22 -0.69; Ir 0.26 1.13 -2.76; Ir 0.26 2.99 -0.69; Ir 2.50 1.41 -1.25; Ir -0.86 1.39 2.68; Ir 1.34 -0.08 3.20; Ir -1.94 -2.73 -1.22; Ir -3.18 0.08 1.65; Ir 3.47 0.07 1.64; Ir -1.97 2.60 -2.26; Ir 1.37 -2.76 2.70; Ir 2.45 -0.37 -3.27; Ir -3.04 -2.45 1.28; Ir -4.16 -1.21 -0.68; Ir -0.98 -4.08 1.69; Ir 3.63 -2.46 1.28; Ir -4.19 1.41 -1.24; Ir 0.24 -4.24 -1.76; Ir -1.97 -1.85 -3.78; Ir 1.35 2.58 3.72; Ir 2.39 -4.09 -0.19; Ir -2.07 4.27 -0.21; Ir -3.08 2.94 2.17; Ir 2.46 -3.04 -2.76; Ir -1.99 0.83 -4.34; Ir -0.88 -0.38 4.75; Ir 0.23 -0.65 -4.82; Ir 4.68 -0.07 -1.76; Ir 0.24 3.78 -3.28; Ir 4.74 1.70 0.18; Ir 2.46 2.29 -3.79; Ir -3.10 -1.58 3.73; Ir 3.61 2.95 2.14; Ir -0.89 4.06 3.22; Ir -0.88 -3.08 4.27; Ir -3.09 1.10 4.22; Ir -4.22 -0.38 -3.29; Ir 3.56 -1.56 3.72; Ir 0.23 -3.34 -4.33; Ir 3.56 1.11 4.21; Ir 0.25 2.01 -5.33; Ir 1.34 -1.86 5.25; Ir -0.87 2.28 5.25; Ir 1.33 0.80 5.79; Ir -4.20 2.30 -3.79; Ir 2.46 -2.15 -5.31; Ir -1.97 5.27 -2.77; Ir -1.99 3.50 -4.84; Ir 2.45 0.51 -5.86; Ir 3.57 -4.24 3.21; Ir 4.67 0.82 -4.33; Ir 2.48 -5.71 -2.27; Ir 1.34 -4.54 4.74; Ir -1.98 -0.98 -6.34; Ir -3.10 3.77 4.75; Ir -3.07 5.55 2.69; Ir -3.10 -0.67 6.29; Ir -4.19 -2.15 -5.32; Ir -0.87 -2.16 6.79; Ir -1.99 -3.64 -5.86; Ir -4.21 0.51 -5.87; Ir 2.46 -4.81 -4.83; Ir 3.55 -0.67 6.29; Ir 0.24 -2.45 -6.85; Ir 1.34 3.47 6.30; Ir -1.98 1.70 -6.86; Ir 0.23 0.22 -7.38; Ir -0.89 0.50 7.33; Ir 2.46 3.18 -6.34; Ir 3.55 -3.34 5.78; Ir -0.89 4.96 5.79; Ir -5.32 -1.87 5.25; Ir -3.09 2.00 6.77; Ir 3.57 1.99 6.78; Ir 4.68 -0.98 -6.35; Ir 1.34 -0.99 7.81; Ir 1.33 -3.65 7.32; Ir 2.46 -1.26 -7.89; Ir 0.23 2.89 -7.89; Ir -0.88 3.16 7.81; Ir 4.68 1.70 -6.85; Ir 1.35 1.68 8.32; Ir 2.45 -3.93 -7.39; Ir -1.99 4.37 -7.39; Ir 2.45 1.40 -8.42; Ir -4.20 -1.26 -7.90; Ir -1.99 -2.75 -8.42; Ir -1.99 -0.09 -8.91; Ir -3.10 -2.46 8.31; Ir -3.11 4.65 7.32; Ir 3.57 -2.46 8.31; Ir -3.10 0.21 8.85; Ir -0.88 -1.27 9.36; Ir -4.21 1.40 -8.42; Ir 3.56 0.21 8.85; Ir 0.24 -1.56 -9.42; Ir -0.88 -3.94 8.85; Ir 0.22 -4.24 -8.91; Ir -1.98 2.59 -9.42; Ir 0.20 1.10 -9.93; Ir 3.56 -5.14 7.80; Ir -0.89 1.39 9.89; Ir 4.67 -0.09 -8.91; Ir -3.10 2.88 9.36; Ir 1.33 -2.76 9.88; Ir 3.56 2.88 9.36; Ir 1.33 -0.09 10.38; Ir 2.42 -3.05 -9.93; Ir 2.43 -0.45 -10.48; Ir 0.21 3.71 -10.48; Ir -0.89 4.06 10.37; Ir 1.35 2.59 10.88; Ir -1.87 -1.70 -11.00; Ir 2.46 -5.71 -9.42; Ir -4.23 -0.45 -10.48; Ir -2.02 5.26 -9.93; Ir -3.09 -1.56 10.88; Ir 3.57 -1.57 10.88; Ir 2.57 2.45 -11.00; Ir -2.05 0.82 -11.35; Ir -3.11 5.55 9.88; Ir 3.55 -4.24 10.37; Ir -0.91 -3.05 11.39; Ir 0.17 -3.34 -11.35; Ir -3.13 1.10 11.39; Ir 3.53 1.10 11.39; Ir -0.90 -0.45 11.94; Ir -4.09 2.45 -11.00; Ir 4.61 0.82 -11.35; Ir 1.28 0.82 -12.42; Ir 1.46 -1.70 12.46; Ir -0.76 2.45 12.46; Ir 1.32 -4.60 11.94; Ir -3.12 3.71 11.94; Ir 3.50 -3.34 -12.42; Ir -0.94 4.97 -12.42; Ir -5.20 -1.70 12.46"}, "run_times": ["relaxations with the learned potential PET-MAD, which propose the guest's sites, 3 runs (108 to 144 atoms): 77 to 181 s each on 16 vCPUs (AMD EPYC, Intel Xeon).", "r²SCAN relaxation, 4 runs (108 to 109 atoms): 135 to 629 s each on 8 vCPUs (AMD EPYC, Intel Xeon).", "r²SCAN single point, with a search for lower electronic states, in the DFT code, 9 runs (108 to 144 atoms): 302 to 4,053 s each on 16 vCPUs (AMD EPYC, Intel Xeon, Intel Xeon 6975P-C, Intel Xeon Platinum 8488C).", "r²SCAN single point, with a search for lower electronic states, in the DFT code, 2 runs (108 to 144 atoms): 38 to 102 s each on one H200.", "PBEsol stresses of the perfect crystal, for its lattice, in the DFT code (1 atoms): 5 s on 16 vCPUs (AMD EPYC).", "PBEsol single point, with a search for lower electronic states, in the DFT code, 2 runs (108 atoms): 139 to 190 s each on 8 vCPUs (AMD EPYC).", "RPBE stresses of the perfect crystal, for its lattice, in the DFT code (1 atoms): 5 s on 16 vCPUs (AMD EPYC).", "RPBE single point, with a search for lower electronic states, in the DFT code, 2 runs (108 atoms): 145 to 203 s each on 8 vCPUs (AMD EPYC).", "r²SCAN relaxation, 12 runs (144 to 145 atoms): 409 to 1,206 s each on 16 vCPUs (AMD EPYC, Intel Xeon, Intel Xeon 6975P-C).", "PBEsol single point, with a search for lower electronic states, in the DFT code (144 atoms): 1,048 s on 16 vCPUs (Intel Xeon).", "PBEsol single point, with a search for lower electronic states, in the DFT code, 2 runs (144 atoms): 26 to 38 s each on one H200.", "RPBE single point, with a search for lower electronic states, in the DFT code, 3 runs (144 atoms): 28 to 31 s each on one H100.", "RPBE single point, with a search for lower electronic states, in the DFT code, 2 runs (144 atoms): 22 to 40 s each on one H200.", "r²SCAN relaxation (144 atoms): 23 s on one H200.", "r²SCAN relaxation (144 atoms): 21 s on one H100.", "r²SCAN single point, with a search for lower electronic states, in the DFT code, 2 runs (144 atoms): 106 to 116 s each on one H100.", "PBEsol single point, with a search for lower electronic states, in the DFT code, 2 runs (144 atoms): 31 to 37 s each on one H100."]}